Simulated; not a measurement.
{"series": "Adsorption of the compounds MF6 on AlN(0001), with NH₂ on three in four of the top Al atoms and NH₃ on the rest", "what_changes": "the central atom M", "about": "These values are gathered from the members' own records, and the series may have further members that aren't given here. A pair of members is compared in the methods that have both. The methods disagree on it if two put it in opposite orders, each by more than any stated margin, and it's otherwise too close to tell if one is within that margin. Signs are counted likewise. A percentage is null where the mean size is within the margin. Agreement between methods doesn't show that they're right.", "quantities": [{"quantity": "adsorption energy, in eV", "methods_and_checks": ["Plane-wave PAW DFT, with one adsorbate in a periodic slab's cell. A learned potential proposed the poses, r²SCAN+rVV10 relaxed the best, and the other functionals took its lowest structure, which they relaxed again on metals and left as it was elsewhere, so another form may be lower in them. Each value is for the lowest structure found in which the adsorbate stays whole, counted from the clean slab and the free adsorbate, and is negative for binding. A member that reacted in every start, or in effect in its lowest structure, is missing. Reactions weren't searched for and no barrier was calculated, so a member with no remark on a lower product may be only metastable too. Members can also differ in their cell, as each one's coverage shows, and unlike surfaces in their slab's thickness and in how fully they're ended."], "members": [{"member": "SF6", "note": "1.0 per nm²; no bond to the surface; its class is unchecked against measurements", "r²SCAN+rVV10": -0.26, "rev-vdW-DF2": -0.19, "RPBE-D3": -0.2, "HSE06-D3": -0.21, "ωB97M-V": -0.25}, {"member": "MoF6", "note": "1.0 per nm²; Mo bonded to the surface's N at 1.79 Å, hydrogen-bonded, with 2 N–H bonds of the slab opened; its class is unchecked against measurements", "r²SCAN+rVV10": -1.55, "rev-vdW-DF2": -1.18, "RPBE-D3": -0.98, "HSE06-D3": -1.6, "ωB97M-V": -1.51}, {"member": "WF6", "note": "1.0 per nm²; W bonded to the surface's N at 1.82 Å, hydrogen-bonded, with 2 N–H bonds of the slab opened; its class is unchecked against measurements", "r²SCAN+rVV10": -1.22, "rev-vdW-DF2": -0.87, "RPBE-D3": -0.79, "HSE06-D3": -1.27, "ωB97M-V": -1.14}], "agreement": {"margin": 0.05, "all methods": {"on_each_member's_sign": {"agree": 3, "disagree": 0}, "on_each_pair's_order": {"agree": 3, "disagree": 0}}, "rev-vdW-DF2 against r²SCAN+rVV10": {"on_each_member's_sign": {"agree": 3, "disagree": 0}, "on_each_pair's_order": {"agree": 3, "disagree": 0}, "mean_difference": 0.263, "mean_absolute_difference_as_percent_of_the_mean_size": 26.1, "mean_absolute_difference_in_changes_between_members_as_percent_of_their_mean_size": 23.3}, "RPBE-D3 against r²SCAN+rVV10": {"on_each_member's_sign": {"agree": 3, "disagree": 0}, "on_each_pair's_order": {"agree": 3, "disagree": 0}, "mean_difference": 0.353, "mean_absolute_difference_as_percent_of_the_mean_size": 35.0, "mean_absolute_difference_in_changes_between_members_as_percent_of_their_mean_size": 39.5}, "HSE06-D3 against r²SCAN+rVV10": {"on_each_member's_sign": {"agree": 3, "disagree": 0}, "on_each_pair's_order": {"agree": 3, "disagree": 0}, "mean_difference": -0.0167, "mean_absolute_difference_as_percent_of_the_mean_size": 5.0, "mean_absolute_difference_in_changes_between_members_as_percent_of_their_mean_size": 7.8}, "ωB97M-V against r²SCAN+rVV10": {"on_each_member's_sign": {"agree": 3, "disagree": 0}, "on_each_pair's_order": {"agree": 3, "disagree": 0}, "mean_difference": 0.0433, "mean_absolute_difference_as_percent_of_the_mean_size": 4.3, "mean_absolute_difference_in_changes_between_members_as_percent_of_their_mean_size": 5.4}}}]}